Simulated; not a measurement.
{"reaction": "MoOF4 + Si(CH3)(OSiH3)3 → MoO(CH3)F3 + SiF(OSiH3)3", "site": "Si(CH3)(OSiH3)3 stands for a methyl. The surface is a low-k SiOCH.", "what": "Exchange. It breaks Mo–F and Si–C, and makes Mo–C and Si–F.", "about": "In area-selective deposition, unwanted growth often starts at a few sites or flaws of the surface that should stay bare. This is one first reaction at such a site, of a precursor, a fragment of one, an inhibitor, a co-reactant or a by-product. The second reactant is a small molecule that stands for one site of a surface, and its other groups only cap the bonds that would go on into the solid. It's free in the gas, so it lacks the solid's stiffness, crowding and neighbouring sites, and a cap that bends round and binds can set a value or a trend. Each molecule is taken as a monomer, though some dimerise, as many of Al's do. The entropies and rates are those of two free molecules, so they don't give a chance of sticking to a surface. The reaction was listed by rule, so the same pair may react faster in another way, and its molecules may never have been made. A complex may be held by a cap, and needn't be the lowest. Formulas show which atoms were joined at the start, and no multiple bonds.", "method": {"program": "PySCF 2.15.1, in Gaussian basis sets with density fitting. Elements beyond Kr have scalar-relativistic core potentials, and lighter ones no relativity.", "search": "The learned potential OrbMol-v2 searched each molecule's shapes, conformers and spins. It sought the path from random guesses with the bonds half made, and by drawing the free molecules together, and followed each saddle down on both sides. Isomers of one complex are taken to interconvert freely.", "structures": "The lowest few forms of each molecule and the lowest path's saddles were relaxed in ωB97X-D3(BJ), in def2-TZVP with def2-SVP on C and H. So were that path's intermediates, and the reactants' complex and the deepest one where the potential binds them by over 34 kJ/mol, in one whole spin. That functional also gave the harmonic vibrations (by finite differences), the dipoles, the Mayer bond orders and the Hirshfeld charges, whose free atoms are spherical, spin-restricted Hartree–Fock ones. A structure that is marked as repeated is ωB97X-V's instead, as are its vibrations.", "energies": "Single points on those structures in def2-TZVPD, with no counterpoise correction. ωB97M-V is the main method, and each molecule has the spin that is lowest in it. Open shells are unrestricted, and so is a singlet saddle, pair's complex or molecule with a partly filled d shell, where ωB97X-D3(BJ) finds that lower. Those states were tested for stability only in that functional, from which the others start. The d⁰ molecules of Cr, Ru and Os were tested too, unless a doubt says otherwise, but are taken as open shells only where all four functionals prefer that by 8 kJ/mol or more, since exact exchange favours it. Other singlet molecules are restricted and untested. r²SCAN has no exact exchange, and usually puts barriers too low. Spin–orbit coupling is left out, but for the levels of free O, OH and halogen atoms, which are from separate first-order PBE0 runs in our DFT code.", "CCSD(T)": "On restricted Hartree–Fock orbitals with a frozen core, in def2-TZVPP, plus MP2's change on going to def2-QZVPP. It isn't extrapolated to a complete basis. Transition metals' outer s and p shells, and the d shells of Ga to Br and In to I, are correlated in these valence bases with no counterpoise correction, which overbinds their saddles and complexes (by up to 26 kJ/mol, or 39%, in a few tests in MP2).", "thermal_terms": "Ideal gases at 1 bar, of rigid rotors with unscaled harmonic vibrations, each in one conformer. The entropy of modes under about 100 cm⁻¹ is damped by Grimme's formula. All the methods share these terms.", "rates": "Transition-state theory from the free reactants over each saddle, with Eckart's tunnelling. That is in series with their meeting, as hard spheres 5 Å across, and with the products' parting, by detailed balance with such a meeting (or for a single product, with its falling apart at kT/h). They're forward rates, in the limit of high pressure, with any complex in a steady state. An error of 10 kJ/mol changes one eightfold at 300 °C. The shared entropies' error can be tenfold too, and isn't in the spread."}, "known_errors": ["Against measurements on small molecules, ωB97M-V missed three of our five marks. Its reaction enthalpies are off by 7 kJ/mol on average (8%) in 27 cases with no transition metal, which passed, and by 20 (24%) in 14 with one, which missed. Its 16 rates of abstraction are off threefold on average, which passed. Its 12 other rates are off twentyfold, and their changes between like cases by 106%, which missed. The worst are its only two of transition metals: Ti(NMe2)4 with NH3 is ten million times too slow, for no known reason, and Fe(CO)4 with H2, which changes spin, 20,000 times too fast. Its 20 activation energies are off by 7 kJ/mol (42%), which missed. In that order CCSD(T), which lacks that Ti case, is off by 6%, 16%, elevenfold, eightfold and 21%. Four more cases have no calculated rate. Nearly all the rates are of silanes and germanes, and none is of Mo, W, Ru, Rh or Ir, nor of an exchange between centres, a silylation, an addition to an oxo or a transfer of O.", "In 47 random cases with a rate, most of them small, a separate search from other random starts gave one over ten times higher in 1 (2%), by 300,000 times, and over ten times lower in 2.", "DFT refines only the potential's lowest saddle for a stage, unless that fails. ", "No site's model was checked against a measurement on a surface. So a small difference between two sites may be chance."], "molecules": {"MoOF4": {"spin": "singlet", "reacting_bonds": ["Mo–F 1.84 Å, order 0.90"], "charges_e": ["Mo +1.13"], "dipole_D": 0.24, "symmetry_number": 4}, "Si(CH3)(OSiH3)3": {"spin": "singlet", "reacting_bonds": ["Si–C 1.84 Å, order 1.22"], "charges_e": ["Si +0.57"], "dipole_D": 0.15, "symmetry_number": 3}, "MoO(CH3)F3": {"spin": "singlet", "reacting_bonds": ["Mo–C 2.11 Å, order 1.09"], "charges_e": ["Mo +1.04"], "dipole_D": 1.86, "symmetry_number": 1}, "SiF(OSiH3)3": {"spin": "singlet", "reacting_bonds": ["Si–F 1.58 Å, order 1.22"], "charges_e": ["Si +0.63"], "dipole_D": 2.32, "symmetry_number": 3}}, "reaction_enthalpy_at_298_K_kJ_mol": {"ωB97M-V": -29.5, "PW6B95-D3(BJ)": -29.4, "PBE0-D3(BJ)": -23.8, "r²SCAN-D4": -16.3, "CCSD(T)": -39.8, "range": "23.5 kJ/mol, 85% of their mean size", "signs": "agree"}, "of_which_zero_point_kJ_mol": -0.7, "reaction_entropy_at_298_K_J_mol_K": 18.9, "ωB97M-V_reaction_free_energy_at_1_bar_kJ_mol": {"100 °C": -36.4, "200 °C": -38.2, "300 °C": -39.9, "400 °C": -41.6}, "paths": [{"whole_spin": "singlet", "tries": 224, "path": "The lowest found. A lower one may exist.", "stages": [{"repeated": "So it was repeated in ωB97X-V, which gave any structure and vibrations here. ", "saddle_between": "the reactants' complex and the products' complex, by descents on the potential, whose saddle is like this one", "imaginary_mode_cm-1": "185i", "enthalpy_over_the_free_reactants_at_298_K_kJ_mol": {"ωB97M-V": 146.3, "PW6B95-D3(BJ)": 145.0, "PBE0-D3(BJ)": 152.0, "r²SCAN-D4": 145.7, "range": "7.0 kJ/mol, 5% of their mean size", "signs": "agree"}, "of_which_zero_point_kJ_mol": 1.8, "entropy_at_298_K_J_mol_K": -198.8, "parting": ["Mo–F 2.14 Å, order 0.31", "Si–C 2.16 Å, order 0.48"], "forming": ["Mo–C 2.31 Å, order 0.72", "Si–F 1.81 Å, order 0.61"], "other_bonds_between_the_two": ["Mo–H 2.20 Å, order 0.15"], "charge_on_the_first_reactants_atoms_e": 0.05, "structure_Å": "Mo 0.00 0.00 0.00; F 0.69 1.60 -1.25; F -1.19 1.29 0.55; F 0.92 -1.03 -1.21; F 1.42 0.57 0.98; O -0.60 -1.23 0.90; C -1.48 0.04 -1.78; H -1.78 -0.75 -1.05; H -1.38 -0.57 -2.69; H -2.38 0.66 -1.79; Si -0.35 1.62 -2.72; O -1.48 1.43 -3.95; Si -2.67 2.40 -4.52; H -2.14 3.68 -5.04; H -3.35 1.66 -5.61; H -3.67 2.68 -3.44; O 0.96 1.12 -3.55; Si 1.15 0.55 -5.09; H 0.70 1.55 -6.09; H 0.37 -0.71 -5.27; H 2.59 0.27 -5.28; O -0.73 3.17 -2.37; Si -0.19 4.40 -1.40; H 1.26 4.62 -1.61; H -0.46 4.09 0.03; H -0.95 5.61 -1.80"}], "lowest_complexes_found": [{"what": "the reactants' complex", "enthalpy_over_the_free_reactants_at_298_K_kJ_mol": {"ωB97M-V": -60.5, "PW6B95-D3(BJ)": -61.9, "PBE0-D3(BJ)": -51.6, "r²SCAN-D4": -54.3, "range": "10.3 kJ/mol, 18% of their mean size", "signs": "agree"}, "entropy_at_298_K_J_mol_K": -186.6, "parting": ["Mo–F 1.86 Å, order 0.87", "Si–C 1.83 Å, order 1.26"], "forming": ["Mo–C 3.94 Å, order 0.00", "Si–F 3.05 Å, order 0.00"], "other_bonds_between_the_two": ["Mo–O 2.40 Å, order 0.22"], "charge_on_the_first_reactants_atoms_e": -0.03}, {"what": "the products' complex", "enthalpy_over_the_free_reactants_at_298_K_kJ_mol": {"ωB97M-V": -68.3, "PW6B95-D3(BJ)": -70.7, "PBE0-D3(BJ)": -54.6, "r²SCAN-D4": -52.7, "range": "18.0 kJ/mol, 29% of their mean size", "signs": "agree"}, "entropy_at_298_K_J_mol_K": -162.7, "parting": ["Mo–F 2.61 Å, order 0.12", "Si–C 4.53 Å, order 0.00"], "forming": ["Mo–C 2.12 Å, order 1.11", "Si–F 1.62 Å, order 0.96"], "charge_on_the_first_reactants_atoms_e": -0.05}]}], "rates": {"°C": [100, 200, 300, 400], "log10_rate_constant_cm3_per_molecule_and_s": {"ωB97M-V": [-37.3, -32.8, -29.8, -27.6], "PW6B95-D3(BJ)": [-37.1, -32.6, -29.7, -27.5], "PBE0-D3(BJ)": [-38.1, -33.4, -30.3, -28.1], "r²SCAN-D4": [-37.2, -32.7, -29.7, -27.6], "range": [1.0, 0.8, 0.6, 0.6]}, "ωB97M-V_log10_chance_per_collision": [-27.6, -23.2, -20.2, -18.1], "ωB97M-V_limited_at_300_°C_by": "a saddle", "ωB97M-V_tunnelling_factor_at_the_highest_saddle": [1.0, 1.0, 1.0, 1.0]}, "run_times": ["search over shapes, conformers and spins, with the learned potential OrbMol-v2, 4 runs (6 to 20 atoms): 22 to 109 s each on 4 vCPUs (AMD EPYC, Intel Xeon).", "ωB97X-D3(BJ) relaxations and vibrations, and single points in four functionals, in PySCF, 2 runs (6 to 9 atoms): 175 to 326 s each on 8 vCPUs (AMD EPYC).", "ωB97X-D3(BJ) relaxations and vibrations, and single points in four functionals, in PySCF, 2 runs (17 to 20 atoms): 697 to 857 s each on 16 vCPUs (AMD EPYC).", "search for a reaction's path, with the learned potential OrbMol-v2, 2 runs (26 atoms): 1,011 to 1,045 s each on 16 vCPUs (AMD EPYC).", "ωB97X-D3(BJ) saddle search and vibrations, and single points in four functionals, in PySCF (26 atoms): 5,590 s on 32 vCPUs (AMD EPYC).", "ωB97X-V saddle search and vibrations, and single points in four functionals, in PySCF (26 atoms): 5,684 s on 32 vCPUs (AMD EPYC).", "ωB97X-D3(BJ) relaxation of a complex, its vibrations, and single points in four functionals, in PySCF, 2 runs (26 atoms): 4,237 to 4,773 s each on 32 vCPUs (AMD EPYC, Intel Xeon).", "CCSD(T) in a triple-zeta basis, and MP2 in that and a quadruple-zeta one, in PySCF (6 atoms): 485 s on 8 vCPUs (AMD EPYC).", "CCSD(T) in a triple-zeta basis, and MP2 in that and a quadruple-zeta one, in PySCF, 2 runs (17 to 20 atoms): 2,596 to 6,911 s each on 32 vCPUs (AMD EPYC).", "CCSD(T) in a triple-zeta basis, and MP2 in that and a quadruple-zeta one, in PySCF (9 atoms): 517 s on 16 vCPUs (AMD EPYC)."]}